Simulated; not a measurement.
{"material": "I4₁/amd WB(001) on F-43m GaAs(110)", "family": "metals on semiconductors and insulators", "design": {"substrate": "GaAs", "film": "WB", "fit": 1}, "method": "One abrupt interface between two stoichiometric slabs in vacuum, at 0 K, with the film strained to the substrate. Indices are on the axes of each space group's standard setting. Each crystal was relaxed beforehand in r²SCAN+rVV10 in VASP. The learned potential PET-MAD ranked its faces and endings, and with D3 chose the arrangement, and but for magnetic metals and some other magnets set the film's thinning and inner displacements and each slab's far face, which DFT holds as they are. r²SCAN+rVV10 in our DFT code (PAW, 480 eV, dipole correction) relaxed up to 6 Å on each side of the interface, and the same atoms of each slab alone, for up to three pairs of endings. The values are those of the pair with the highest work of separation less the cost of its two cuts, which is the potential's less what the bare slabs gain in DFT. Band edges are those of the unstrained bulk crystals in HSE06, plus any spin–orbit shift from r²SCAN in VASP, lined up by the atoms' potentials in each slab's middle, and followed to the interface along any field there.", "check_against_measurements": {"summary": "The barriers were compared with published measurements on 249 pairs, whatever face was measured and with a pair's two barriers related by its measured gap, and were 0.45 eV off for electrons and 0.53 for holes (root mean square), with the largest misses on wide gaps. Their differences between two substrates under one metal beat predicting none, though for electrons only narrowly without the gaps of over 5 eV, but those between two metals on one substrate didn't: they were 0.44 eV off against 0.38, though 70% of those measured at 0.2 eV or more had the right sign. The works were compared with those of 62 pairs, mostly from liquid drops on ceramics or glass and then raised by 28% (the median by which the solid metals' calculated surface energies exceed their liquids' measured surface tensions), and were 0.76 J/m² too high on average, most of all on nitrides, SiC and diamond, and their differences were worse than predicting none (1.04 against 0.54 J/m²). The dipole is unchecked. Where two metals' barriers were calculated to differ by 0.65 eV or more, the measured difference was typically a third of that, so a ranking of metals is the calculation's, and may not hold in real contacts. The 25 electron barriers that were calculated at 0.6 eV or less, with 1.5 eV or more for holes, were 0.5 eV too low on average. About a fifth of the library was added after this comparison: most of its magnets, ordered alloys and semimetals, every crystal of over 24 atoms, and those with Pr, Nd or a noble gas. Eleven electron barriers with those metals, seven of them Cr's, were then 0.77 eV off, or 0.43 without Cr on BN, which was 2.2 eV too low. Three more were stopped unfinished.", "properties": {"electron barrier": {"bar": "missed, with an error in a change of substrate of 0.63 eV, against a bar of 0.40 and 1.31 for predicting no change", "least_change_taken_as_resolved": "0.65 eV"}, "hole barrier": {"bar": "missed, with an error in a change of substrate of 0.80 eV, against a bar of 0.40 and 1.71 for predicting no change", "least_change_taken_as_resolved": "0.8 eV"}}, "failed": {"a barrier's change between two metals on one substrate": "an error of 0.44 eV, against a bar of 0.40 and 0.38 for predicting no change", "work of separation": "an error in a change of 1.04 J/m², against a bar of 0.45 and 0.54 for predicting no change"}}, "known_limit": "Against measurements of liquid metals on crystals with a gap, this method's works of separation did worse than predicting no change. They are those of ideal, clean faces, and can be many times the measured ones, above all on diamond, SiC and nitrides. Our DFT code often warns that a k-mesh, which is shifted off Γ, lacks the crystal's symmetry. For 107 bulk crystals with that warning, the HSE06 gaps were within 0.1 eV of VASP's. Its effect on the slabs is untested.", "warnings": ["Nothing tests how far the two crystals would react in time, or whether this interface could be grown. Other faces, endings or oxygen contents can give very different values."], "caution": "Some of these results are doubtful; see the notes after them.", "substrate": {"formula": "GaAs", "space_group": "F-43m", "lattice_lengths_A": [5.65, 5.65, 5.65], "face": "(110)", "cells_in_the_ending": 1, "outer_planes_before_relaxing": "GaAs, GaAs at 2.0 Å", "on_the_relaxed_bare_face": "each element's outermost atom lies at a depth of 0.0 Å for As and 0.7 Å for Ga", "hse06_gap_eV": 1.31, "r2scan_rvv10_gap_without_spin_orbit_coupling_eV": 1.02, "spin_orbit_coupling_included": true, "bare_ionisation_energy_eV": 5.17, "bare_electron_affinity_eV": 3.86}, "film": {"formula": "WB", "space_group": "I4_1/amd", "lattice_lengths_A": [3.123, 3.123, 16.836], "face": "(001)", "cells_in_the_ending": 1, "outer_planes_before_relaxing": "B, W at 0.7 Å, W at 2.5 Å", "on_the_relaxed_bare_face": "each element's outermost atom lies at a depth of 0.0 Å for B and 0.4 Å for W", "note": "The lattice lengths are the unstrained crystal's, and the bare levels the strained film's.", "bare_work_function_eV": 4.62}, "fit": "9 cells of WB(001) on 4 of GaAs(110), with [3-10] along [1-1-1], in 90.3 Å² and 204 atoms; the film is strained by +4.4% and −1.5% in the plane and −0.9% along its normal", "values": {"electron_barrier_eV": 0.69, "hole_barrier_eV": 0.61, "work_of_separation_J_per_m2": 1.66, "shortest_distance_across_A": 2.21, "interface_dipole_eV": 0.06}, "standard_errors": {}, "definitions": {"electron_barrier_eV": "The substrate's conduction edge less the Fermi level.", "hole_barrier_eV": "The Fermi level less the substrate's valence edge.", "work_of_separation_J_per_m2": "The energy to part the interface into two relaxed slabs, with the film still strained.", "shortest_distance_across_A": "The shortest distance between an atom of the substrate and one of the film.", "interface_dipole_eV": "How far joining raises the film's levels against the substrate's, from where a common vacuum level puts them."}, "search": ["the learned potential PET-MAD, with D3's dispersion, relaxed 32 placings, and has a work of separation of 1.54 J/m² for this one", "GaAs ends, before relaxing and in one cell of its face, in GaAs, GaAs at 2.0 Å", "WB ends, before relaxing and in one cell of its face, in B, W at 0.7 Å, W at 2.5 Å"], "other_endings": [], "bonding": "shortest distance across 2.21 Å (B–As, the film's atom first); contacts within 1.17 times their covalent radii and 0.7 Å of both atoms' shortest: B–As 4.4 per nm² at 2.21–2.32 Å, B–Ga 3.3 per nm² at 2.31–2.34 Å, W–Ga 5.5 per nm² at 2.50–2.80 Å, W–As 6.6 per nm² at 2.52–2.70 Å", "structure": {"cell_A": [[7.99, 5.65, 0.0], [-7.99, 5.65, 0.0], [0.0, 0.0, 50.4]], "symbols": "Ga As Ga As Ga As Ga As Ga As Ga As Ga As Ga As Ga As Ga As Ga As Ga As Ga As Ga As Ga As Ga As Ga As Ga As Ga As Ga As Ga As Ga As Ga As Ga As Ga As Ga As Ga As Ga As Ga As Ga As Ga As Ga As Ga As Ga As Ga As Ga As Ga As Ga As Ga As Ga As Ga As Ga As Ga As Ga As Ga As Ga As Ga As Ga As B W W B B W W B B W W B B W W B B W W B B W W B B W W B B W W B B W W B B W W B B W W B B W W B B W W B B W W B B W W B B W W B B W W B B W W B B W W B B W W B B W W B B W W B B W W B B W W B B W W B B W W B B W W B", "substrate_atoms": 96, "positions_from_the_learned_potential_A": [[-2.0, 8.07, 8.2], [-4.0, 6.88, 7.53], [-4.0, 5.66, 9.68], [5.99, 4.25, 9.78], [-2.0, 8.46, 11.78], [-4.0, 7.04, 11.75], [-3.99, 5.65, 13.76], [5.99, 4.24, 13.76], [-2.0, 8.47, 15.76], [-3.99, 7.06, 15.76], [-3.99, 5.65, 17.75], [5.99, 4.24, 17.75], [-2.0, 8.47, 19.75], [-3.99, 7.06, 19.75], [-3.99, 5.65, 21.75], [5.99, 4.24, 21.75], [-2.0, 8.47, 23.75], [-3.99, 7.06, 23.75], [-3.96, 5.65, 25.73], [5.97, 4.25, 25.77], [-2.01, 8.43, 27.72], [-4.0, 7.03, 27.75], [-3.73, 5.71, 29.77], [-2.09, 9.22, 30.17], [1.99, 2.42, 8.2], [-0.01, 1.23, 7.53], [-0.0, 0.01, 9.68], [1.99, 4.25, 9.78], [2.0, 2.81, 11.78], [-0.0, 1.39, 11.75], [0.0, 0.0, 13.76], [2.0, 4.24, 13.76], [2.0, 2.82, 15.76], [-0.0, 1.41, 15.76], [0.0, 0.0, 17.75], [2.0, 4.24, 17.75], [2.0, 2.82, 19.75], [0.0, 1.41, 19.75], [-0.0, 0.0, 21.75], [2.0, 4.24, 21.75], [2.0, 2.82, 23.75], [-0.0, 1.41, 23.75], [0.01, 11.26, 25.72], [1.96, 4.21, 25.75], [1.99, 2.75, 27.73], [-0.03, 1.36, 27.72], [0.1, 0.53, 29.99], [2.05, 4.29, 29.55], [1.99, 8.07, 8.2], [-0.01, 6.88, 7.53], [-0.0, 5.66, 9.68], [-6.0, 4.25, 9.78], [2.0, 8.46, 11.78], [-0.0, 7.04, 11.75], [0.0, 5.65, 13.76], [-5.99, 4.24, 13.76], [2.0, 8.47, 15.76], [-0.0, 7.06, 15.76], [-0.0, 5.65, 17.75], [2.0, 9.89, 17.75], [2.0, 8.47, 19.75], [0.0, 7.06, 19.75], [-0.0, 5.65, 21.75], [2.0, 9.89, 21.75], [2.0, 8.47, 23.75], [0.0, 7.06, 23.75], [0.03, 5.7, 25.77], [-5.97, 4.26, 25.75], [2.06, 8.51, 27.74], [0.04, 7.15, 27.78], [0.0, 5.6, 29.67], [1.93, 9.91, 29.96], [-2.0, 2.42, 8.2], [3.99, 6.88, 7.53], [3.99, 5.66, 9.68], [-2.0, 4.25, 9.78], [-2.0, 2.81, 11.78], [3.99, 7.04, 11.75], [3.99, 5.65, 13.76], [-2.0, 4.24, 13.76], [-2.0, 2.82, 15.76], [3.99, 7.06, 15.76], [3.99, 5.65, 17.75], [-2.0, 4.24, 17.75], [-2.0, 2.82, 19.75], [3.99, 7.06, 19.75], [3.99, 5.65, 21.75], [-2.0, 4.24, 21.75], [-2.0, 2.82, 23.75], [3.99, 7.06, 23.75], [3.94, 5.62, 25.71], [-1.96, 4.27, 25.71], [-1.99, 2.77, 27.61], [4.01, 7.08, 27.64], [3.7, 6.0, 29.79], [-1.94, 4.11, 29.57], [0.12, 3.84, 42.87], [2.34, 4.15, 42.4], [0.12, 3.84, 40.59], [-0.32, 6.04, 39.97], [1.01, 5.1, 38.87], [3.23, 5.41, 38.2], [1.01, 5.1, 36.45], [-1.21, 4.79, 35.77], [-0.32, 6.05, 34.69], [1.92, 6.33, 34.06], [-0.29, 6.06, 32.24], [1.89, 6.37, 31.75], [-1.66, 1.33, 42.87], [0.56, 1.64, 42.4], [-1.65, 1.33, 40.59], [-2.1, 3.53, 39.97], [-0.77, 2.59, 38.87], [1.45, 2.9, 38.2], [-0.77, 2.59, 36.45], [-2.99, 2.27, 35.77], [-2.1, 3.53, 34.71], [0.12, 3.85, 34.08], [-2.08, 3.53, 32.14], [0.13, 3.84, 31.8], [4.56, 4.47, 42.87], [-1.21, 10.43, 42.4], [4.56, 4.47, 40.59], [4.12, 6.67, 39.97], [5.45, 5.73, 38.87], [-0.32, 0.39, 38.2], [5.45, 5.72, 36.44], [3.24, 5.4, 35.75], [4.12, 6.66, 34.69], [-1.66, 1.35, 34.06], [4.11, 6.66, 32.18], [-1.65, 1.34, 31.73], [-2.54, 5.72, 42.87], [-0.33, 6.04, 42.4], [-2.54, 5.72, 40.59], [-2.99, 7.92, 39.97], [-1.66, 6.98, 38.87], [0.57, 7.29, 38.2], [-1.66, 6.99, 36.44], [-3.88, 6.66, 35.76], [-2.99, 7.91, 34.68], [-0.79, 8.26, 34.02], [-3.01, 7.89, 32.2], [-0.77, 8.24, 31.67], [-4.32, 3.21, 42.87], [-2.1, 3.53, 42.4], [-4.32, 3.21, 40.59], [-4.76, 5.41, 39.97], [-3.43, 4.47, 38.87], [-1.21, 4.78, 38.2], [-3.43, 4.47, 36.45], [-5.65, 4.15, 35.76], [-4.76, 5.4, 34.7], [-2.55, 5.71, 34.06], [-4.77, 5.39, 32.16], [-2.53, 5.74, 31.8], [1.9, 6.35, 42.87], [4.11, 6.66, 42.4], [1.9, 6.35, 40.59], [1.45, 8.55, 39.97], [2.78, 7.61, 38.87], [-2.99, 2.27, 38.2], [2.78, 7.6, 36.44], [0.56, 7.3, 35.74], [1.45, 8.54, 34.68], [-4.31, 3.21, 34.07], [1.47, 8.57, 32.19], [-4.29, 3.18, 31.79], [-5.21, 7.61, 42.87], [-2.99, 7.92, 42.4], [-5.2, 7.61, 40.59], [2.34, 4.15, 39.97], [3.67, 3.21, 38.87], [-2.1, 9.18, 38.2], [3.68, 3.21, 36.44], [1.46, 2.9, 35.76], [2.34, 4.14, 34.7], [4.56, 4.46, 34.01], [2.32, 4.1, 32.15], [4.56, 4.47, 31.61], [-6.98, 5.1, 42.87], [-4.76, 5.41, 42.4], [-6.98, 5.1, 40.59], [0.56, 1.64, 39.97], [-6.09, 6.35, 38.87], [-3.87, 6.67, 38.2], [-6.09, 6.35, 36.45], [-0.32, 0.39, 35.75], [0.56, 1.64, 34.7], [-5.2, 7.6, 34.06], [0.55, 1.67, 32.25], [-5.23, 7.58, 31.75], [-0.77, 8.23, 42.87], [1.45, 8.55, 42.4], [-0.76, 8.23, 40.59], [-1.21, 10.43, 39.97], [0.12, 9.49, 38.87], [-5.65, 4.16, 38.2], [0.11, 9.49, 36.43], [-2.1, 9.18, 35.74], [6.78, 4.8, 34.69], [-6.97, 5.09, 34.06], [6.78, 4.83, 32.23], [-7.01, 5.11, 31.76]], "relaxed_positions_A": [[-2.0, 8.07, 8.2], [-4.0, 6.88, 7.53], [-4.0, 5.66, 9.68], [5.99, 4.25, 9.78], [-2.0, 8.46, 11.78], [-4.0, 7.04, 11.75], [-3.99, 5.65, 13.76], [5.99, 4.24, 13.76], [-2.0, 8.47, 15.76], [-3.99, 7.06, 15.76], [-3.99, 5.65, 17.75], [5.99, 4.24, 17.75], [-2.0, 8.47, 19.75], [-3.99, 7.06, 19.75], [-3.99, 5.65, 21.75], [5.99, 4.24, 21.75], [-2.0, 8.47, 23.75], [-3.99, 7.06, 23.75], [-3.95, 5.65, 25.75], [5.96, 4.25, 25.75], [-2.02, 8.44, 27.7], [-4.02, 7.04, 27.76], [-3.63, 5.84, 29.84], [-2.12, 9.16, 30.18], [1.99, 2.42, 8.2], [-0.01, 1.23, 7.53], [-0.0, 0.01, 9.68], [1.99, 4.25, 9.78], [2.0, 2.81, 11.78], [-0.0, 1.39, 11.75], [0.0, 0.0, 13.76], [2.0, 4.24, 13.76], [2.0, 2.82, 15.76], [0.0, 1.41, 15.76], [0.0, 0.0, 17.75], [2.0, 4.24, 17.75], [2.0, 2.82, 19.75], [0.0, 1.41, 19.75], [0.0, 0.0, 21.75], [2.0, 4.24, 21.75], [2.0, 2.82, 23.75], [0.0, 1.41, 23.75], [-0.02, 11.27, 25.74], [1.95, 4.18, 25.77], [1.97, 2.77, 27.79], [-0.04, 1.32, 27.78], [-0.17, 0.67, 30.12], [2.08, 4.31, 29.59], [1.99, 8.07, 8.2], [-0.01, 6.88, 7.53], [-0.0, 5.66, 9.68], [-6.0, 4.25, 9.78], [2.0, 8.46, 11.78], [-0.0, 7.04, 11.75], [0.0, 5.65, 13.76], [-5.99, 4.24, 13.76], [2.0, 8.47, 15.76], [0.0, 7.06, 15.76], [0.0, 5.65, 17.75], [2.0, 9.89, 17.75], [2.0, 8.47, 19.75], [0.0, 7.06, 19.75], [0.0, 5.65, 21.75], [2.0, 9.89, 21.75], [2.0, 8.47, 23.75], [0.0, 7.06, 23.75], [0.04, 5.7, 25.77], [-5.98, 4.28, 25.73], [2.04, 8.49, 27.67], [0.02, 7.13, 27.8], [0.0, 5.59, 29.72], [2.25, 9.62, 30.16], [-2.0, 2.42, 8.2], [3.99, 6.88, 7.53], [3.99, 5.66, 9.68], [-2.0, 4.25, 9.78], [-2.0, 2.81, 11.78], [3.99, 7.04, 11.75], [3.99, 5.65, 13.76], [-2.0, 4.24, 13.76], [-2.0, 2.82, 15.76], [3.99, 7.06, 15.76], [3.99, 5.65, 17.75], [-2.0, 4.24, 17.75], [-2.0, 2.82, 19.75], [3.99, 7.06, 19.75], [3.99, 5.65, 21.75], [-2.0, 4.24, 21.75], [-2.0, 2.82, 23.75], [3.99, 7.06, 23.75], [3.92, 5.6, 25.7], [-1.95, 4.27, 25.71], [-1.99, 2.79, 27.63], [4.02, 7.08, 27.62], [3.72, 6.04, 29.79], [-1.94, 4.12, 29.59], [0.15, 3.81, 42.93], [2.37, 4.13, 42.45], [0.15, 3.81, 40.64], [-0.29, 6.01, 40.02], [1.04, 5.07, 38.93], [3.26, 5.39, 38.26], [1.04, 5.08, 36.52], [-1.19, 4.77, 35.82], [-0.29, 6.02, 34.74], [1.95, 6.31, 34.15], [-0.27, 6.03, 32.27], [1.92, 6.32, 31.89], [-1.63, 1.3, 42.93], [0.59, 1.62, 42.45], [-1.62, 1.3, 40.64], [-2.07, 3.5, 40.02], [-0.74, 2.56, 38.93], [1.48, 2.87, 38.26], [-0.73, 2.56, 36.51], [-2.96, 2.25, 35.79], [-2.07, 3.51, 34.75], [0.15, 3.82, 34.16], [-2.06, 3.52, 32.18], [0.16, 3.82, 31.91], [4.59, 4.44, 42.93], [-1.18, 10.41, 42.45], [4.59, 4.44, 40.64], [4.15, 6.64, 40.02], [5.48, 5.7, 38.93], [-0.29, 0.36, 38.26], [5.49, 5.69, 36.49], [3.28, 5.38, 35.8], [4.15, 6.64, 34.74], [-1.62, 1.33, 34.1], [4.15, 6.62, 32.21], [-1.62, 1.31, 31.8], [-2.51, 5.7, 42.93], [-0.3, 6.01, 42.45], [-2.51, 5.7, 40.64], [-2.96, 7.9, 40.02], [-1.63, 6.96, 38.93], [0.6, 7.27, 38.26], [-1.63, 6.96, 36.51], [-3.85, 6.64, 35.83], [-2.96, 7.89, 34.76], [-0.78, 8.22, 34.1], [-2.96, 7.88, 32.22], [-0.72, 8.2, 31.76], [-4.29, 3.19, 42.93], [-2.07, 3.5, 42.45], [-4.29, 3.19, 40.64], [-4.73, 5.38, 40.02], [-3.4, 4.44, 38.93], [-1.18, 4.76, 38.26], [-3.41, 4.44, 36.51], [-5.63, 4.13, 35.79], [-4.73, 5.38, 34.75], [-2.54, 5.7, 34.12], [-4.72, 5.4, 32.21], [-2.48, 5.71, 31.88], [1.93, 6.33, 42.93], [4.14, 6.64, 42.45], [1.93, 6.32, 40.64], [1.48, 8.52, 40.02], [2.81, 7.58, 38.93], [-2.96, 2.25, 38.26], [2.81, 7.59, 36.51], [0.58, 7.27, 35.81], [1.47, 8.51, 34.75], [-4.3, 3.19, 34.1], [1.48, 8.51, 32.29], [-4.29, 3.17, 31.78], [-5.18, 7.58, 42.93], [-2.96, 7.89, 42.45], [-5.17, 7.58, 40.64], [2.37, 4.13, 40.02], [3.7, 3.19, 38.93], [-2.07, 9.15, 38.26], [3.72, 3.2, 36.51], [1.5, 2.87, 35.82], [2.38, 4.12, 34.76], [4.6, 4.42, 34.07], [2.34, 4.1, 32.21], [4.59, 4.46, 31.72], [-6.95, 5.07, 42.93], [-4.73, 5.38, 42.45], [-6.95, 5.07, 40.64], [0.59, 1.62, 40.02], [-6.06, 6.33, 38.93], [-3.84, 6.64, 38.26], [-6.07, 6.31, 36.5], [-0.29, 0.37, 35.78], [0.6, 1.62, 34.73], [-5.15, 7.58, 34.13], [0.61, 1.63, 32.29], [-5.19, 7.58, 31.84], [-0.74, 8.21, 42.93], [1.48, 8.52, 42.45], [-0.73, 8.21, 40.64], [-1.18, 10.41, 40.02], [0.15, 9.47, 38.93], [-5.62, 4.13, 38.26], [0.15, 9.47, 36.49], [-2.07, 9.16, 35.79], [6.82, 4.77, 34.73], [-6.93, 5.06, 34.05], [6.83, 4.76, 32.23], [-6.95, 5.07, 31.66]], "largest_force_eV_per_A": 0.077}, "notes_on_the_results": {"warnings": ["The crystals have begun to react or mix, and the values include that. These atoms have lost at least half of their shortest bonds to their own crystal, and are bonded to the other: 1 As of GaAs (from Ga to B) and 1 Ga of GaAs (from As to B)."]}, "run_times": ["structure search with the learned potential PET-MAD and D3 (204 atoms): 335 s on 16 vCPUs (AMD EPYC).", "r²SCAN+rVV10 potentials and edges of a bulk crystal in our DFT code (2 atoms): 9 s on 16 vCPUs (Intel Xeon).", "HSE06 band edges of a bulk crystal in our DFT code (2 atoms): 11 s on 16 vCPUs (Intel Xeon).", "r²SCAN+rVV10 relaxation of a slab in our DFT code, 3 runs (96 to 204 atoms): 54 to 1,354 s each on 16 vCPUs (AMD EPYC, Intel Xeon).", "r²SCAN+rVV10 single point of a slab in our DFT code (204 atoms): 450 s on 60 vCPUs (Intel Xeon).", "r²SCAN+rVV10 single point of a slab in our DFT code, 2 runs (96 to 108 atoms): 116 to 169 s each on 16 vCPUs (AMD EPYC, Intel Xeon)."]}